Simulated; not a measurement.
{"property": "segregation of a dopant, solute or vacancy to a planar fault", "host": "Ge", "host_structure": "diamond-cubic", "fault": "coherent twin boundary on (1 1 1)", "guest": "interstitial Ni, neutral", "series": ["Interstitials at the coherent twin boundary on (1 1 1) in diamond-cubic Ge"], "definition": "A segregation energy is that of the cell with the guest at a site, less that with it at the reference, 8.2 Å from the fault's middle. A negative one means that the fault binds the guest. The record is for this charge alone, which needn't be the stable one.", "method": "r²SCAN in VASP 6.6.1, with plane waves and PAW, in a fixed periodic cell of 240 sites, in which the faults lie 16 Å apart and the guest 13.9 Å from its images. The learned potential PET-MAD, which knows no charge, relaxed 17 starts, in the empty spheres and bonds near the fault and far from it. r²SCAN relaxed every atom from 10 starts, among them the potential's lowest forms, shaken and without symmetry. It took the PAW files Ge and Ni, and our own optimiser moved the atoms. Any Bader charges are critic2's, on VASP's grid, and any moments are within the PAW spheres. The plane waves had a cutoff of 350 eV, with Gaussian smearing of 0.01 eV, and energies are taken to zero width. The k-mesh was 2×2×1, shifted off Γ. Each final structure was run with and without spin, unless it had closed shells and a gap of over 0.4 eV, and the lower state kept. HSE06 and PBEsol repeated the main sites as single points on r²SCAN's structures, at 350 and 350 eV. The structures were scaled by 1.004 for PBEsol, which brings the pure host to that functional's own volume. HSE06 began from r²SCAN's spin, at the one k-point (¼, ¼, ¼) and with a coarser grid for the orbitals, and its energies add r²SCAN's change from those to its own mesh and grid. There is no spin–orbit coupling, and no vibration or temperature. Neighbours are listed out to 3.00 Å, or to 1.22 times the nearest one's distance if that is more. The clean fault's and the perfect crystal's values are from smaller cells, with their own meshes and cutoffs.", "known_errors": "No segregation energy has been checked against a measurement. Wider or longer cells moved ten guests' energies by 0.003 eV (3%) on average, and at most by 0.019. A search with about three times the starts, and harder shakes, changed one of 32 cases drawn at random by over 0.01 eV: an interstitial H, by 0.08. None of those guests had a lone pair. Any checks and tests that are quoted were made in another program, our DFT code, on like cells. On 33 cases in semiconductors, the two programs' segregation energies differed on average by 0.005 eV (2%) in r²SCAN and 0.004 (2%) in HSE06, and at most by 0.04 of 1.5 eV.", "segregation_energy_on_the_lowest_site_found_in_the_fault's_own_layers_eV": {"r2SCAN": -0.166, "HSE06": -0.118, "PBEsol": -0.165}, "agreement": "The methods agree on the sign. They span 0.048, or 32% of their mean size.", "sites": [{"height_ang": 0.0, "segregation_energy_eV": {"r2SCAN": -0.166, "HSE06": -0.118, "PBEsol": -0.165}, "r2SCAN": {"neighbours_ang": "2 Ge at 2.322, 2 Ge at 2.426, 2 Ge at 2.431", "bader_charge_e": -0.1, "gap_on_a_mesh_that_misses_the_band_edges_eV": 0.83}}, {"height_ang": 1.62, "segregation_energy_eV": {"r2SCAN": -0.106}, "r2SCAN": {"neighbours_ang": "2 Ge at 2.402, 2 Ge at 2.407, 2 Ge at 2.412", "bader_charge_e": -0.1, "gap_on_a_mesh_that_misses_the_band_edges_eV": 0.75}}, {"height_ang": -4.88, "segregation_energy_eV": {"r2SCAN": -0.003}, "r2SCAN": {"neighbours_ang": "3 Ge at 2.402, 1 Ge at 2.407, 2 Ge at 2.414", "bader_charge_e": -0.1, "gap_on_a_mesh_that_misses_the_band_edges_eV": 0.79}}, {"height_ang": 6.56, "segregation_energy_eV": {"r2SCAN": 0.002}, "r2SCAN": {"neighbours_ang": "2 Ge at 2.404, 4 Ge at 2.408", "bader_charge_e": -0.1, "gap_on_a_mesh_that_misses_the_band_edges_eV": 0.81}}, {"height_ang": -8.2, "role": "the reference", "stands_at_eV": 0.0, "r2SCAN": {"neighbours_ang": "6 Ge at 2.407", "bader_charge_e": -0.1, "gap_on_a_mesh_that_misses_the_band_edges_eV": 0.8}}], "relaxation_volume_at_the_reference_from_the_cell's_pressure_r2SCAN_ang3": 7.5, "clean_fault_r2SCAN": {"energy_mJ_per_m2": 33.8, "expansion_along_the_normal_ang": 0.009, "volume_for_each_site_ang3": 22.92}, "perfect_crystal_r2SCAN": {"space_group": "Fd-3m (227)", "unstrained_cell_to_which_the_indices_refer": {"a_ang": 5.68, "b_ang": 5.68, "c_ang": 5.68, "alpha": 90.0, "beta": 90.0, "gamma": 90.0}, "bulk_modulus_at_fixed_shape_and_sites_GPa": 73, "unstrained_gap_on_its_own_denser_mesh_eV": 0.37}, "structures_r2SCAN": {"about": "The atoms are those nearest the guest, in Å from it, with z along the fault's normal.", "cell_ang": [[12.049, -6.957, 0.0], [0.0, 13.913, 0.0], [0.0, 0.0, 32.812]], "at_a_height_of_0.0_ang": ["Ni 0.000 0.000 0.000", "Ge -0.667 -0.380 2.192", "Ge -0.665 -0.380 -2.193", "Ge 1.428 -1.492 1.273", "Ge 1.428 -1.492 -1.274", "Ge -0.581 1.988 -1.274", "Ge -0.581 1.988 1.272", "Ge -2.631 -1.515 1.248", "Ge -2.631 -1.515 -1.251", "Ge 3.429 -0.336 2.075", "Ge 3.429 -0.336 -2.077", "Ge 1.420 3.143 2.074", "Ge 1.420 3.143 -2.077", "Ge 3.413 1.974 1.238", "Ge 3.413 1.974 -1.241"], "at_the_reference": ["Ni 0.000 0.000 0.000", "Ge -2.048 -1.182 0.440", "Ge 2.048 1.183 -0.440", "Ge 0.002 -2.367 -0.439", "Ge -2.050 1.186 -0.440", "Ge -0.002 2.368 0.439", "Ge 2.050 -1.185 0.440", "Ge 0.001 0.001 -3.674", "Ge 0.000 0.000 3.674", "Ge -2.020 -1.167 2.891", "Ge -2.020 1.168 -2.891", "Ge 0.000 2.334 2.891", "Ge 0.001 -2.333 -2.891", "Ge 2.021 -1.167 2.891", "Ge 2.021 1.167 -2.892"]}, "run_times": ["r²SCAN relaxation of the perfect crystal, in VASP (2 atoms): 169 s on 16 vCPUs (AMD EPYC).", "r²SCAN relaxation of a fault, with single points of it and of the perfect crystal, in VASP (20 atoms): 282 s on 32 vCPUs (AMD EPYC).", "a search of a guest's sites and forms on the learned potential PET-MAD (240 atoms): 148 s on 16 vCPUs (Intel Xeon).", "r²SCAN runs of the wide cell without a guest, in VASP, 2 runs (240 atoms): 1,161 to 3,998 s each on 32 vCPUs (AMD EPYC).", "r²SCAN relaxation and single point of a guest at one site, in VASP, 10 runs (241 atoms): 4,741 to 15,936 s each on 32 vCPUs (AMD EPYC).", "HSE06 single points on r²SCAN's structures, in VASP, 2 runs (241 atoms): 5,240 to 5,917 s each on 32 vCPUs (AMD EPYC).", "PBEsol search for the perfect crystal's volume, in VASP (2 atoms): 15 s on 16 vCPUs (AMD EPYC).", "PBEsol single points on r²SCAN's structures, in VASP, 2 runs (241 atoms): 897 to 915 s each on 32 vCPUs (AMD EPYC)."]}